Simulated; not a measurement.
{"material": "Cmcm Nb₂B₃(010) on Pnma Ca₂Ge(100)", "family": "metals on semiconductors and insulators", "design": {"substrate": "Ca2Ge", "film": "Nb2B3", "fit": 1}, "method": "One abrupt interface between two stoichiometric slabs in vacuum, at 0 K, with the film strained to the substrate. Indices are on the axes of each space group's standard setting. Each crystal was relaxed beforehand in r²SCAN+rVV10 in VASP. The learned potential PET-MAD ranked its faces and endings, and with D3 chose the arrangement, and but for magnetic metals and some other magnets set the film's thinning and inner displacements and each slab's far face, which DFT holds as they are. r²SCAN+rVV10 in our DFT code (PAW, 480 eV, dipole correction) relaxed up to 6 Å on each side of the interface, and the same atoms of each slab alone, for up to three pairs of endings. The values are those of the pair with the highest work of separation less the cost of its two cuts, which is the potential's less what the bare slabs gain in DFT. Band edges are those of the unstrained bulk crystals in HSE06, plus any spin–orbit shift from r²SCAN in VASP, lined up by the atoms' potentials in each slab's middle, and followed to the interface along any field there.", "check_against_measurements": {"summary": "The barriers were compared with published measurements on 249 pairs, whatever face was measured and with a pair's two barriers related by its measured gap, and were 0.45 eV off for electrons and 0.53 for holes (root mean square), with the largest misses on wide gaps. Their differences between two substrates under one metal beat predicting none, though for electrons only narrowly without the gaps of over 5 eV, but those between two metals on one substrate didn't: they were 0.44 eV off against 0.38, though 70% of those measured at 0.2 eV or more had the right sign. The works were compared with those of 62 pairs, mostly from liquid drops on ceramics or glass and then raised by 28% (the median by which the solid metals' calculated surface energies exceed their liquids' measured surface tensions), and were 0.76 J/m² too high on average, most of all on nitrides, SiC and diamond, and their differences were worse than predicting none (1.04 against 0.54 J/m²). The dipole is unchecked. Where two metals' barriers were calculated to differ by 0.65 eV or more, the measured difference was typically a third of that, so a ranking of metals is the calculation's, and may not hold in real contacts. The 25 electron barriers that were calculated at 0.6 eV or less, with 1.5 eV or more for holes, were 0.5 eV too low on average. About a fifth of the library was added after this comparison: most of its magnets, ordered alloys and semimetals, every crystal of over 24 atoms, and those with Pr, Nd or a noble gas. Eleven electron barriers with those metals, seven of them Cr's, were then 0.77 eV off, or 0.43 without Cr on BN, which was 2.2 eV too low. Three more were stopped unfinished.", "properties": {"electron barrier": {"bar": "missed, with an error in a change of substrate of 0.63 eV, against a bar of 0.40 and 1.31 for predicting no change", "least_change_taken_as_resolved": "0.65 eV"}, "hole barrier": {"bar": "missed, with an error in a change of substrate of 0.80 eV, against a bar of 0.40 and 1.71 for predicting no change", "least_change_taken_as_resolved": "0.8 eV"}}, "failed": {"a barrier's change between two metals on one substrate": "an error of 0.44 eV, against a bar of 0.40 and 0.38 for predicting no change", "work of separation": "an error in a change of 1.04 J/m², against a bar of 0.45 and 0.54 for predicting no change"}}, "known_limit": "Against measurements of liquid metals on crystals with a gap, this method's works of separation did worse than predicting no change. They are those of ideal, clean faces, and can be many times the measured ones, above all on diamond, SiC and nitrides.", "warnings": ["Nothing tests how far the two crystals would react in time, or whether this interface could be grown. Other faces, endings or oxygen contents can give very different values."], "caution": "Some of these results are doubtful; see the notes after them.", "substrate": {"formula": "Ca2Ge", "space_group": "Pnma", "lattice_lengths_A": [7.615, 4.823, 8.999], "face": "(100)", "cells_in_the_ending": 1, "outer_planes_before_relaxing": "Ca, Ca at 1.0 Å, Ge₂ at 1.8 Å, Ca at 2.5 Å (the cut goes through a plane of Ca₂, and leaves it partly filled, with Ca)", "on_the_relaxed_bare_face": "each element's outermost atom lies at a depth of 0.0 Å for Ca and 1.1 Å for Ge", "hse06_gap_eV": 0.69, "r2scan_rvv10_gap_without_spin_orbit_coupling_eV": 0.56, "spin_orbit_coupling_included": true, "bare_ionisation_energy_eV": 2.42, "bare_electron_affinity_eV": 1.73}, "film": {"formula": "Nb2B3", "space_group": "Cmcm", "lattice_lengths_A": [3.302, 19.476, 3.123], "face": "(010)", "cells_in_the_ending": 1, "outer_planes_before_relaxing": "Nb, B at 0.7 Å, B at 1.7 Å, Nb at 2.6 Å", "on_the_relaxed_bare_face": "each element's outermost atom lies at a depth of 0.0 Å for Nb and 0.7 Å for B", "note": "The lattice lengths are the unstrained crystal's, and the bare levels the strained film's.", "bare_work_function_eV": 4.39}, "fit": "9 cells of Nb₂B₃(010) on 2 of Ca₂Ge(100), with [001] along [001], in 86.8 Å² and 252 atoms; the film is strained by −2.6% and −4.0% in the plane and +2.0% along its normal", "values": {"electron_barrier_eV": 0.1, "hole_barrier_eV": 0.6, "work_of_separation_J_per_m2": 2.03, "shortest_distance_across_A": 2.59, "interface_dipole_eV": 2.57}, "standard_errors": {"electron_barrier_eV": 0.2, "hole_barrier_eV": 0.2, "interface_dipole_eV": 0.2}, "definitions": {"electron_barrier_eV": "The substrate's conduction edge less the Fermi level.", "hole_barrier_eV": "The Fermi level less the substrate's valence edge.", "work_of_separation_J_per_m2": "The energy to part the interface into two relaxed slabs, with the film still strained.", "shortest_distance_across_A": "The shortest distance between an atom of the substrate and one of the film.", "interface_dipole_eV": "How far joining raises the film's levels against the substrate's, from where a common vacuum level puts them.", "standard_errors": "Rough allowances for tied endings, a field in a slab, charge in r²SCAN's bands or a semimetal's gap on the k-mesh. They aren't statistical, and leave out the method's own error."}, "search": ["the learned potential PET-MAD, with D3's dispersion, relaxed 32 placings, and has a work of separation of 2.27 J/m² for this one", "Ca₂Ge ends, before relaxing and in one cell of its face, in Ca, Ca at 1.0 Å, Ge₂ at 1.8 Å, Ca at 2.5 Å (the cut goes through a plane of Ca₂, and leaves it partly filled, with Ca)", "Nb₂B₃ ends, before relaxing and in one cell of its face, in Nb, B at 0.7 Å, B at 1.7 Å, Nb at 2.6 Å"], "other_endings": [], "bonding": "shortest distance across 2.59 Å (B–Ge, the film's atom first); contacts within 1.17 times their covalent radii and 0.7 Å of both atoms' shortest: Nb–Ge 16.1 per nm² at 2.68–3.15 Å, Nb–Ca 11.5 per nm² at 3.06–3.42 Å", "structure": {"cell_A": [[0.0, 8.999, 0.0], [-9.646, 0.0, 0.0], [0.0, 0.0, 56.0]], "symbols": "Ca Ca Ge Ge Ca Ca Ca Ca Ge Ge Ca Ca Ca Ca Ge Ge Ca Ca Ca Ca Ge Ge Ca Ca Ca Ca Ge Ge Ca Ca Ca Ca Ge Ge Ca Ca Ca Ca Ge Ge Ca Ca Ca Ca Ge Ge Ca Ca Ca Ca Ge Ge Ca Ca Ca Ca Ge Ge Ca Ca Ca Ca Ge Ge Ca Ca Ca Ca Ge Ge Ca Ca Nb B B Nb B B Nb B B Nb Nb B B Nb B B Nb B B Nb Nb B B Nb B B Nb B B Nb Nb B B Nb B B Nb B B Nb Nb B B Nb B B Nb B B Nb Nb B B Nb B B Nb B B Nb Nb B B Nb B B Nb B B Nb Nb B B Nb B B Nb B B Nb Nb B B Nb B B Nb B B Nb Nb B B Nb B B Nb B B Nb Nb B B Nb B B Nb B B Nb Nb B B Nb B B Nb B B Nb Nb B B Nb B B Nb B B Nb Nb B B Nb B B Nb B B Nb Nb B B Nb B B Nb B B Nb Nb B B Nb B B Nb B B Nb Nb B B Nb B B Nb B B Nb Nb B B Nb B B Nb B B Nb", "substrate_atoms": 72, "positions_from_the_learned_potential_A": [[-3.62, 7.31, 7.07], [-3.62, 3.65, 7.54], [-1.21, 5.56, 8.16], [-3.62, 0.96, 8.63], [-1.2, 8.48, 9.26], [-1.2, 2.9, 10.15], [-3.62, 6.12, 10.51], [-3.62, 0.69, 11.6], [-1.21, 8.07, 12.25], [-3.62, 3.57, 12.31], [-1.21, 5.19, 13.01], [-1.21, 1.6, 14.04], [-3.62, 7.39, 14.33], [-3.62, 3.81, 15.36], [-1.21, 5.43, 16.06], [-3.62, 0.93, 16.12], [-1.21, 8.31, 16.82], [-1.21, 2.89, 17.85], [-3.62, 6.1, 18.13], [-3.62, 0.69, 19.17], [-1.21, 8.07, 19.87], [-3.62, 3.57, 19.92], [-1.21, 5.19, 20.63], [-1.21, 1.6, 21.66], [-3.62, 7.39, 21.94], [-3.62, 3.81, 22.98], [-1.21, 5.43, 23.68], [-3.63, 1.07, 24.05], [-1.29, 8.28, 24.59], [-0.92, 2.64, 25.19], [-3.63, 5.54, 25.73], [-3.63, 1.45, 27.28], [-1.67, 1.01, 29.35], [-3.76, 4.5, 28.46], [-1.8, 7.15, 28.55], [-0.92, 3.86, 28.48], [-8.44, 7.31, 7.07], [-8.44, 3.65, 7.54], [-6.03, 5.56, 8.16], [-8.44, 0.96, 8.63], [-6.03, 8.48, 9.26], [-6.03, 2.9, 10.15], [-8.44, 6.12, 10.51], [-8.44, 0.69, 11.6], [-6.03, 8.07, 12.25], [-8.44, 3.57, 12.31], [-6.03, 5.19, 13.01], [-6.03, 1.6, 14.04], [-8.44, 7.39, 14.33], [-8.44, 3.81, 15.36], [-6.03, 5.43, 16.06], [-8.44, 0.93, 16.12], [-6.03, 8.31, 16.82], [-6.03, 2.89, 17.85], [-8.44, 6.1, 18.13], [-8.44, 0.69, 19.17], [-6.03, 8.07, 19.87], [-8.44, 3.57, 19.92], [-6.03, 5.19, 20.63], [-6.03, 1.6, 21.66], [-8.44, 7.39, 21.94], [-8.44, 3.81, 22.98], [-6.03, 5.43, 23.68], [-8.44, 0.89, 23.82], [-5.97, 8.27, 24.6], [-6.27, 2.65, 25.16], [-8.49, 5.96, 25.83], [-8.46, 0.63, 28.16], [-5.58, 1.03, 29.34], [-8.44, 6.72, 29.17], [-5.45, 7.15, 28.54], [-6.73, 3.89, 28.44], [-5.21, 0.98, 48.93], [-3.6, 2.47, 48.22], [-3.6, 0.98, 47.27], [-5.21, 2.48, 46.33], [-3.6, 0.98, 45.43], [-3.6, 2.48, 44.52], [-5.21, 0.98, 43.63], [-3.6, 2.48, 42.7], [-3.6, 0.98, 41.75], [-5.21, 2.48, 40.99], [-3.6, 0.98, 39.1], [-5.21, 2.48, 38.34], [-5.21, 0.98, 37.38], [-3.6, 2.48, 36.45], [-5.2, 0.98, 35.55], [-5.19, 2.48, 34.65], [-6.79, 0.98, 33.75], [-5.18, 2.48, 32.78], [-5.21, 0.98, 31.91], [-6.86, 2.47, 31.17], [-1.99, 0.98, 48.93], [-0.39, 2.47, 48.22], [-0.38, 0.98, 47.27], [-1.99, 2.48, 46.33], [-0.39, 0.98, 45.43], [-0.39, 2.48, 44.52], [-1.99, 0.98, 43.63], [-0.39, 2.48, 42.7], [-0.39, 0.98, 41.75], [-2.0, 2.48, 40.99], [-0.39, 0.98, 39.1], [-2.0, 2.48, 38.34], [-1.99, 0.98, 37.38], [-0.39, 2.48, 36.45], [-2.0, 0.98, 35.55], [-2.01, 2.48, 34.64], [-3.6, 0.98, 33.71], [-2.02, 2.48, 32.76], [-2.0, 0.98, 31.9], [-3.62, 2.5, 30.91], [-8.42, 0.98, 48.93], [-6.82, 2.47, 48.22], [-6.82, 0.98, 47.27], [-8.42, 2.48, 46.33], [-6.82, 0.98, 45.43], [-6.82, 2.48, 44.52], [-8.42, 0.98, 43.63], [-6.82, 2.48, 42.7], [-6.82, 0.98, 41.75], [-8.43, 2.48, 40.99], [-6.82, 0.98, 39.1], [-8.43, 2.48, 38.34], [-8.42, 0.98, 37.38], [-6.82, 2.48, 36.45], [-8.43, 0.98, 35.56], [-8.43, 2.48, 34.67], [-0.41, 0.98, 33.75], [-8.43, 2.47, 32.88], [-8.43, 0.97, 31.96], [-0.33, 2.48, 31.15], [-5.21, 3.97, 48.93], [-3.6, 5.47, 48.22], [-3.6, 3.98, 47.27], [-5.21, 5.48, 46.33], [-3.6, 3.98, 45.43], [-3.6, 5.48, 44.52], [-5.21, 3.98, 43.63], [-3.6, 5.48, 42.7], [-3.6, 3.98, 41.75], [-5.21, 5.48, 40.99], [-3.6, 3.98, 39.1], [-5.21, 5.48, 38.34], [-5.21, 3.98, 37.38], [-3.6, 5.48, 36.45], [-5.2, 3.98, 35.55], [-5.19, 5.48, 34.64], [-6.8, 3.98, 33.77], [-5.19, 5.49, 32.77], [-5.21, 3.98, 31.89], [-6.88, 5.48, 31.15], [-1.99, 3.97, 48.93], [-0.39, 5.47, 48.22], [-0.38, 3.98, 47.27], [-1.99, 5.48, 46.33], [-0.39, 3.98, 45.43], [-0.39, 5.48, 44.52], [-1.99, 3.98, 43.63], [-0.39, 5.48, 42.7], [-0.39, 3.98, 41.75], [-2.0, 5.48, 40.99], [-0.39, 3.98, 39.1], [-2.0, 5.48, 38.34], [-1.99, 3.98, 37.38], [-0.39, 5.48, 36.45], [-2.0, 3.98, 35.55], [-2.01, 5.48, 34.64], [-3.6, 3.98, 33.71], [-2.01, 5.49, 32.76], [-2.0, 3.98, 31.86], [-3.6, 5.44, 30.97], [-8.42, 3.97, 48.93], [-6.82, 5.47, 48.22], [-6.82, 3.98, 47.27], [-8.42, 5.48, 46.33], [-6.82, 3.98, 45.43], [-6.82, 5.48, 44.52], [-8.42, 3.98, 43.63], [-6.82, 5.48, 42.7], [-6.82, 3.98, 41.75], [-8.43, 5.48, 40.99], [-6.82, 3.98, 39.1], [-8.43, 5.48, 38.34], [-8.42, 3.98, 37.38], [-6.82, 5.48, 36.45], [-8.43, 3.98, 35.57], [-8.43, 5.48, 34.67], [-0.41, 3.98, 33.76], [-8.42, 5.47, 32.88], [-8.42, 3.98, 31.98], [-0.32, 5.48, 31.14], [-5.21, 6.97, 48.93], [-3.6, 8.47, 48.22], [-3.6, 6.98, 47.27], [-5.21, 8.48, 46.33], [-3.6, 6.98, 45.43], [-3.6, 8.48, 44.52], [-5.21, 6.98, 43.63], [-3.6, 8.48, 42.7], [-3.6, 6.98, 41.75], [-5.21, 8.48, 40.99], [-3.6, 6.98, 39.1], [-5.21, 8.48, 38.34], [-5.21, 6.98, 37.38], [-3.6, 8.48, 36.45], [-5.2, 6.98, 35.55], [-5.19, 8.47, 34.64], [-6.79, 6.98, 33.75], [-5.2, 8.47, 32.76], [-5.2, 6.98, 31.81], [-6.88, 8.45, 31.11], [-1.99, 6.97, 48.93], [-0.39, 8.47, 48.22], [-0.38, 6.98, 47.27], [-1.99, 8.48, 46.33], [-0.39, 6.98, 45.43], [-0.39, 8.48, 44.52], [-1.99, 6.98, 43.63], [-0.39, 8.48, 42.7], [-0.39, 6.98, 41.75], [-2.0, 8.48, 40.99], [-0.39, 6.98, 39.1], [-2.0, 8.48, 38.34], [-1.99, 6.98, 37.38], [-0.39, 8.48, 36.45], [-2.01, 6.98, 35.55], [-2.01, 8.48, 34.64], [-3.6, 6.98, 33.69], [-2.0, 8.47, 32.75], [-2.0, 6.98, 31.8], [-3.61, 8.55, 30.99], [-8.42, 6.97, 48.93], [-6.82, 8.47, 48.22], [-6.82, 6.98, 47.27], [-8.42, 8.48, 46.33], [-6.82, 6.98, 45.43], [-6.82, 8.48, 44.52], [-8.42, 6.98, 43.63], [-6.82, 8.48, 42.7], [-6.82, 6.98, 41.75], [-8.43, 8.48, 40.99], [-6.82, 6.98, 39.1], [-8.43, 8.48, 38.34], [-8.42, 6.98, 37.38], [-6.82, 8.48, 36.45], [-8.42, 6.98, 35.56], [-8.43, 8.48, 34.67], [-0.41, 6.98, 33.75], [-8.43, 8.48, 32.86], [-8.42, 6.97, 32.03], [-0.32, 8.45, 31.1]], "relaxed_positions_A": [[-3.62, 7.31, 7.07], [-3.62, 3.65, 7.54], [-1.21, 5.56, 8.16], [-3.62, 0.96, 8.63], [-1.2, 8.48, 9.26], [-1.2, 2.9, 10.15], [-3.62, 6.12, 10.51], [-3.62, 0.69, 11.6], [-1.21, 8.07, 12.25], [-3.62, 3.57, 12.31], [-1.21, 5.19, 13.01], [-1.21, 1.6, 14.04], [-3.62, 7.39, 14.33], [-3.62, 3.81, 15.36], [-1.21, 5.43, 16.06], [-3.62, 0.93, 16.12], [-1.21, 8.31, 16.82], [-1.21, 2.89, 17.85], [-3.62, 6.1, 18.13], [-3.62, 0.69, 19.17], [-1.21, 8.07, 19.87], [-3.62, 3.57, 19.92], [-1.21, 5.19, 20.63], [-1.21, 1.6, 21.66], [-3.62, 7.39, 21.94], [-3.62, 3.81, 22.98], [-1.21, 5.43, 23.68], [-3.63, 1.05, 23.94], [-1.32, 8.27, 24.67], [-0.88, 2.66, 25.25], [-3.62, 5.54, 25.79], [-3.62, 1.36, 27.25], [-1.68, 1.01, 29.36], [-3.77, 4.48, 28.53], [-1.82, 7.13, 28.58], [-0.9, 3.83, 28.51], [-8.44, 7.31, 7.07], [-8.44, 3.65, 7.54], [-6.03, 5.56, 8.16], [-8.44, 0.96, 8.63], [-6.03, 8.48, 9.26], [-6.03, 2.9, 10.15], [-8.44, 6.12, 10.51], [-8.44, 0.69, 11.6], [-6.03, 8.07, 12.25], [-8.44, 3.57, 12.31], [-6.03, 5.19, 13.01], [-6.03, 1.6, 14.04], [-8.44, 7.39, 14.33], [-8.44, 3.81, 15.36], [-6.03, 5.43, 16.06], [-8.44, 0.93, 16.12], [-6.03, 8.31, 16.82], [-6.03, 2.89, 17.85], [-8.44, 6.1, 18.13], [-8.44, 0.69, 19.17], [-6.03, 8.07, 19.87], [-8.44, 3.57, 19.92], [-6.03, 5.19, 20.63], [-6.03, 1.6, 21.66], [-8.44, 7.39, 21.94], [-8.44, 3.81, 22.98], [-6.03, 5.43, 23.68], [-8.44, 0.89, 23.73], [-5.95, 8.26, 24.67], [-6.32, 2.67, 25.25], [-8.49, 5.92, 25.89], [-8.46, 0.67, 28.2], [-5.58, 1.04, 29.33], [-8.43, 6.8, 29.26], [-5.43, 7.14, 28.56], [-6.71, 3.88, 28.49], [-5.21, 0.98, 48.98], [-3.6, 2.47, 48.26], [-3.6, 0.98, 47.31], [-5.21, 2.48, 46.37], [-3.6, 0.98, 45.48], [-3.6, 2.48, 44.57], [-5.21, 0.98, 43.68], [-3.6, 2.48, 42.75], [-3.61, 0.98, 41.79], [-5.21, 2.48, 41.03], [-3.6, 0.98, 39.15], [-5.21, 2.48, 38.39], [-5.21, 0.98, 37.43], [-3.6, 2.48, 36.5], [-5.2, 0.98, 35.58], [-5.2, 2.48, 34.69], [-6.81, 0.98, 33.78], [-5.2, 2.48, 32.79], [-5.21, 0.98, 31.94], [-6.87, 2.46, 31.2], [-2.0, 0.98, 48.98], [-0.39, 2.47, 48.26], [-0.39, 0.98, 47.31], [-1.99, 2.48, 46.37], [-0.39, 0.98, 45.48], [-0.39, 2.48, 44.57], [-2.0, 0.98, 43.68], [-0.39, 2.48, 42.75], [-0.39, 0.98, 41.79], [-2.0, 2.48, 41.03], [-0.39, 0.98, 39.15], [-2.0, 2.48, 38.39], [-2.0, 0.98, 37.43], [-0.39, 2.48, 36.5], [-2.0, 0.98, 35.58], [-2.01, 2.48, 34.69], [-3.6, 0.98, 33.76], [-2.01, 2.49, 32.78], [-2.0, 0.98, 31.93], [-3.62, 2.49, 30.96], [-8.43, 0.98, 48.98], [-6.82, 2.47, 48.26], [-6.82, 0.98, 47.31], [-8.42, 2.48, 46.37], [-6.82, 0.98, 45.48], [-6.82, 2.48, 44.57], [-8.43, 0.98, 43.68], [-6.82, 2.48, 42.75], [-6.82, 0.98, 41.79], [-8.43, 2.48, 41.03], [-6.82, 0.98, 39.15], [-8.43, 2.48, 38.39], [-8.43, 0.98, 37.43], [-6.82, 2.48, 36.5], [-8.43, 0.98, 35.6], [-8.43, 2.48, 34.71], [-0.4, 0.98, 33.78], [-8.43, 2.48, 32.89], [-8.43, 0.96, 31.98], [-0.33, 2.46, 31.19], [-5.21, 3.97, 48.98], [-3.6, 5.47, 48.26], [-3.6, 3.98, 47.31], [-5.21, 5.48, 46.37], [-3.6, 3.98, 45.48], [-3.6, 5.48, 44.57], [-5.21, 3.98, 43.68], [-3.6, 5.48, 42.75], [-3.61, 3.98, 41.79], [-5.21, 5.48, 41.03], [-3.6, 3.98, 39.15], [-5.21, 5.48, 38.39], [-5.21, 3.98, 37.43], [-3.6, 5.48, 36.5], [-5.2, 3.98, 35.58], [-5.19, 5.48, 34.68], [-6.8, 3.98, 33.8], [-5.19, 5.48, 32.77], [-5.23, 3.98, 31.9], [-6.87, 5.49, 31.18], [-2.0, 3.97, 48.98], [-0.39, 5.47, 48.26], [-0.39, 3.98, 47.31], [-1.99, 5.48, 46.37], [-0.39, 3.98, 45.48], [-0.39, 5.48, 44.57], [-2.0, 3.98, 43.68], [-0.39, 5.48, 42.75], [-0.39, 3.98, 41.79], [-2.0, 5.48, 41.03], [-0.39, 3.98, 39.15], [-2.0, 5.48, 38.39], [-2.0, 3.98, 37.43], [-0.39, 5.48, 36.5], [-2.01, 3.98, 35.58], [-2.01, 5.48, 34.68], [-3.6, 3.97, 33.74], [-2.01, 5.48, 32.76], [-1.98, 3.97, 31.88], [-3.6, 5.44, 31.02], [-8.43, 3.97, 48.98], [-6.82, 5.47, 48.26], [-6.82, 3.98, 47.31], [-8.42, 5.48, 46.37], [-6.82, 3.98, 45.48], [-6.82, 5.48, 44.57], [-8.43, 3.98, 43.68], [-6.82, 5.48, 42.75], [-6.82, 3.98, 41.79], [-8.43, 5.48, 41.03], [-6.82, 3.98, 39.15], [-8.43, 5.48, 38.39], [-8.43, 3.98, 37.43], [-6.82, 5.48, 36.5], [-8.43, 3.98, 35.6], [-8.43, 5.48, 34.7], [-0.41, 3.98, 33.8], [-8.43, 5.47, 32.87], [-8.42, 3.98, 31.98], [-0.32, 5.48, 31.17], [-5.21, 6.97, 48.98], [-3.6, 8.47, 48.26], [-3.6, 6.98, 47.31], [-5.21, 8.48, 46.37], [-3.6, 6.98, 45.48], [-3.6, 8.48, 44.57], [-5.21, 6.98, 43.68], [-3.6, 8.48, 42.75], [-3.61, 6.98, 41.79], [-5.21, 8.48, 41.03], [-3.6, 6.98, 39.15], [-5.21, 8.48, 38.39], [-5.21, 6.98, 37.43], [-3.6, 8.48, 36.5], [-5.2, 6.98, 35.58], [-5.2, 8.48, 34.68], [-6.8, 6.97, 33.78], [-5.21, 8.47, 32.79], [-5.2, 6.98, 31.83], [-6.87, 8.47, 31.14], [-2.0, 6.97, 48.98], [-0.39, 8.47, 48.26], [-0.39, 6.98, 47.31], [-1.99, 8.48, 46.37], [-0.39, 6.98, 45.48], [-0.39, 8.48, 44.57], [-2.0, 6.98, 43.68], [-0.39, 8.48, 42.75], [-0.39, 6.98, 41.79], [-2.0, 8.48, 41.03], [-0.39, 6.98, 39.15], [-2.0, 8.48, 38.39], [-2.0, 6.98, 37.43], [-0.39, 8.48, 36.5], [-2.01, 6.98, 35.58], [-2.01, 8.48, 34.68], [-3.6, 6.98, 33.74], [-2.0, 8.47, 32.78], [-2.01, 6.98, 31.83], [-3.61, 8.55, 31.05], [-8.43, 6.97, 48.98], [-6.82, 8.47, 48.26], [-6.82, 6.98, 47.31], [-8.42, 8.48, 46.37], [-6.82, 6.98, 45.48], [-6.82, 8.48, 44.57], [-8.43, 6.98, 43.68], [-6.82, 8.48, 42.75], [-6.82, 6.98, 41.79], [-8.43, 8.48, 41.03], [-6.82, 6.98, 39.15], [-8.43, 8.48, 38.39], [-8.43, 6.98, 37.43], [-6.82, 8.48, 36.5], [-8.43, 6.98, 35.59], [-8.43, 8.48, 34.71], [-0.41, 6.97, 33.78], [-8.43, 8.47, 32.88], [-8.42, 6.98, 32.02], [-0.33, 8.47, 31.14]], "largest_force_eV_per_A": 0.027}, "notes_on_the_results": {"warnings": ["Ca₂Ge's bare levels, and so the dipole, are those of its partly filled plane, and may be far from a real surface's. So may the line-up, where the crystals hardly bond.", "The Fermi level has reached r²SCAN's own conduction band, whose carriers hold it back, so the barriers are less sure. The edges are read just behind the relaxed atoms.", "The joined cell has rearranged, moving an atom of Ge in Ca₂Ge by 3.7 Å, and another search could end elsewhere."]}, "run_times": ["structure search with the learned potential PET-MAD and D3 (252 atoms): 382 s on 16 vCPUs (Intel Xeon).", "r²SCAN+rVV10 potentials and edges of a bulk crystal in our DFT code (12 atoms): 6 s on 16 vCPUs (AMD EPYC).", "HSE06 band edges of a bulk crystal in our DFT code (12 atoms): 10 s on 16 vCPUs (AMD EPYC).", "r²SCAN+rVV10 relaxation of a slab in our DFT code, 3 runs (72 to 252 atoms): 86 to 1,016 s each on 16 vCPUs (AMD EPYC, Intel Xeon).", "r²SCAN+rVV10 single point of a slab in our DFT code (252 atoms): 860 s on 60 vCPUs (AMD EPYC).", "r²SCAN+rVV10 single point of a slab in our DFT code, 2 runs (72 to 180 atoms): 115 to 674 s each on 16 vCPUs (Intel Xeon)."]}